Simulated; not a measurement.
{"series": "Clusters of 5 atoms on Ta(110)", "what_changes": "the metal", "about": "These values are gathered from the members' own records, and the series may have further members that aren't given here. A pair of members is compared in the methods that have both. The methods disagree on it if two put it in opposite orders, each by more than any stated margin, and it's otherwise too close to tell if one is within that margin. Signs are counted likewise. A percentage is null where the mean size is within the margin. Agreement between methods doesn't show that they're right.", "quantities": [{"quantity": "heaped less flat, for the whole cluster (positive if flat is lower), in eV", "methods_and_checks": ["Slab DFT in our DFT code, on the lowest flat and heaped clusters that a search with learned potentials and DFT found. Each semilocal method relaxed those, and any hybrid's or VASP's values are single points. A positive binding is a gain. One that breaks or much stretches a bond of the slab counts as reacted, and is used only where no other was found, or where most clusters react. A cluster is heaped if an atom sits on top of others, or stands over 1.2 Å above one and clearly further from the slab, so an upright one counts. Any other is called flat, and can be tilted, puckered or even three-dimensional. Either may be a saddle. This method missed our own marks against measurements. In r²SCAN+rVV10, dimers' binding on metals had a median error of 47% (0.09 eV; always guessing the measured median gives 34%), too strong in 6 of 14, with the right sign in 10 of 11 changes over 0.1 eV. Lone atoms' binding, nearly all on metals, had a median error of 26% (0.53 eV; always guessing the measured median gives 15%), too strong in 21 of 26, with the right sign in 48 of 62 changes over 0.1 eV. Whether the flat cluster of six is the lower gave the observed wetting in 50 of 59 pairs, and wrongly said 'wets' in 9 and 'does not wet' in 0, while guessing that metals alone are wetted gets 50. No nitride, silica or passivated face was among these. The search can miss a form's lowest cluster, and the slab, its mesh or a sheet's cell can be too small. A search of twice the effort from another seed, on 25 random pairs whose surface mostly stays intact, ended over 0.1 eV lower for 8 of 129 structures and as much higher for 1 (by at most 1.2 eV, or 11% of that one's binding against free atoms). It found 6 forms that the first hadn't, and missed 3. With a denser mesh (and a metal one layer thicker) or a wider sheet, the binding per atom of 12 clusters of four against free atoms moved by at most 0.09 eV (2%). Heaped less flat moved by at most 0.11 eV (10% of its mean size), but for one case whose new search missed the lowest heap, by 2.0 eV."], "members": [{"member": "Ag", "r²SCAN+rVV10": 1.2, "RPBE": 1.12, "PBEsol": 1.1}, {"member": "Al", "r²SCAN+rVV10": 0.49, "RPBE": 0.31, "PBEsol": 0.48}, {"member": "Au", "r²SCAN+rVV10": 1.66, "RPBE": 1.37, "PBEsol": 1.58}, {"member": "Bi", "note": "Its own record lists doubts.", "r²SCAN+rVV10": 5.32, "RPBE": 4.52, "PBEsol": 4.99}, {"member": "Co", "r²SCAN+rVV10": 1.03, "RPBE": 1.15}, {"member": "Cu", "r²SCAN+rVV10": 1.02, "RPBE": 0.91, "PBEsol": 0.95}, {"member": "Fe", "r²SCAN+rVV10": 1.17, "RPBE": 1.03}, {"member": "In", "r²SCAN+rVV10": 0.73, "RPBE": 0.5, "PBEsol": 0.69}, {"member": "Mg", "note": "Its own record lists doubts.", "r²SCAN+rVV10": 1.09, "RPBE": 0.79, "PBEsol": 0.97}, {"member": "Mn", "r²SCAN+rVV10": 1.31, "RPBE": 1.0, "PBEsol": 0.96}, {"member": "Mo", "r²SCAN+rVV10": 1.2, "RPBE": 1.13, "PBEsol": 1.19}, {"member": "Nb", "note": "Its own record lists doubts.", "r²SCAN+rVV10": 0.76, "RPBE": 0.73, "PBEsol": 0.78}, {"member": "Ni", "r²SCAN+rVV10": 1.6, "RPBE": 1.67}, {"member": "Pd", "note": "Its own record lists doubts.", "r²SCAN+rVV10": 2.64, "RPBE": 2.54, "PBEsol": 2.48}, {"member": "Re", "note": "Its own record lists doubts.", "r²SCAN+rVV10": 2.21, "RPBE": 1.92, "PBEsol": 2.07}, {"member": "Rh", "r²SCAN+rVV10": 3.53, "RPBE": 3.37, "PBEsol": 3.21}, {"member": "Ru", "r²SCAN+rVV10": 3.01, "RPBE": 3.04, "PBEsol": 2.86}, {"member": "Sb", "r²SCAN+rVV10": 5.26, "RPBE": 4.53, "PBEsol": 4.93}, {"member": "Sn", "note": "Its own record lists doubts.", "r²SCAN+rVV10": 0.9, "RPBE": 0.73, "PBEsol": 0.84}, {"member": "Ti", "r²SCAN+rVV10": 1.6, "RPBE": 1.43, "PBEsol": 1.53}, {"member": "W", "r²SCAN+rVV10": 1.45, "RPBE": 1.35, "PBEsol": 1.43}, {"member": "Zn", "r²SCAN+rVV10": 0.67, "RPBE": 0.42, "PBEsol": 0.58}], "agreement": {"margin": 0.05, "RPBE against r²SCAN+rVV10": {"on_each_member's_sign": {"agree": 22, "disagree": 0}, "on_each_pair's_order": {"agree": 211, "disagree": 8, "too_close_to_tell": 12}, "mean_difference": -0.195, "mean_absolute_difference_as_percent_of_the_mean_size": 11.9, "mean_absolute_difference_in_changes_between_members_as_percent_of_their_mean_size": 16.4}, "PBEsol against r²SCAN+rVV10": {"on_each_member's_sign": {"agree": 19, "disagree": 0}, "on_each_pair's_order": {"agree": 163, "disagree": 2, "too_close_to_tell": 6}, "mean_difference": -0.128, "mean_absolute_difference_as_percent_of_the_mean_size": 6.9, "mean_absolute_difference_in_changes_between_members_as_percent_of_their_mean_size": 8.7}}}, {"quantity": "binding per atom, against lone adatoms, in eV", "methods_and_checks": ["Slab DFT in our DFT code, on the lowest flat and heaped clusters that a search with learned potentials and DFT found. Each semilocal method relaxed those, and any hybrid's or VASP's values are single points. A positive binding is a gain. One that breaks or much stretches a bond of the slab counts as reacted, and is used only where no other was found, or where most clusters react. A cluster is heaped if an atom sits on top of others, or stands over 1.2 Å above one and clearly further from the slab, so an upright one counts. Any other is called flat, and can be tilted, puckered or even three-dimensional. Either may be a saddle. This method missed our own marks against measurements. In r²SCAN+rVV10, dimers' binding on metals had a median error of 47% (0.09 eV; always guessing the measured median gives 34%), too strong in 6 of 14, with the right sign in 10 of 11 changes over 0.1 eV. Lone atoms' binding, nearly all on metals, had a median error of 26% (0.53 eV; always guessing the measured median gives 15%), too strong in 21 of 26, with the right sign in 48 of 62 changes over 0.1 eV. Whether the flat cluster of six is the lower gave the observed wetting in 50 of 59 pairs, and wrongly said 'wets' in 9 and 'does not wet' in 0, while guessing that metals alone are wetted gets 50. No nitride, silica or passivated face was among these. The search can miss a form's lowest cluster, and the slab, its mesh or a sheet's cell can be too small. A search of twice the effort from another seed, on 25 random pairs whose surface mostly stays intact, ended over 0.1 eV lower for 8 of 129 structures and as much higher for 1 (by at most 1.2 eV, or 11% of that one's binding against free atoms). It found 6 forms that the first hadn't, and missed 3. With a denser mesh (and a metal one layer thicker) or a wider sheet, the binding per atom of 12 clusters of four against free atoms moved by at most 0.09 eV (2%). Heaped less flat moved by at most 0.11 eV (10% of its mean size), but for one case whose new search missed the lowest heap, by 2.0 eV."], "members": [{"member": "Ag", "r²SCAN+rVV10": 0.03, "RPBE": -0.04, "PBEsol": 0.05}, {"member": "Al", "r²SCAN+rVV10": 0.34, "RPBE": 0.32, "PBEsol": 0.39}, {"member": "Au", "r²SCAN+rVV10": -0.02, "RPBE": -0.09, "PBEsol": 0.02}, {"member": "Bi", "note": "Its own record lists doubts.", "r²SCAN+rVV10": 0.04, "RPBE": 0.01, "PBEsol": 0.07}, {"member": "Co", "r²SCAN+rVV10": 0.06, "RPBE": -0.04}, {"member": "Cu", "r²SCAN+rVV10": 0.1, "RPBE": 0.03, "PBEsol": 0.13}, {"member": "Fe", "r²SCAN+rVV10": 0.2, "RPBE": 0.13}, {"member": "In", "r²SCAN+rVV10": 0.25, "RPBE": 0.16, "PBEsol": 0.3}, {"member": "Ir", "r²SCAN+rVV10": -0.13, "RPBE": -0.17, "PBEsol": -0.06}, {"member": "Mg", "note": "Its own record lists doubts.", "r²SCAN+rVV10": -0.04, "RPBE": 0.0, "PBEsol": 0.01}, {"member": "Mn", "r²SCAN+rVV10": 0.1, "RPBE": 0.11, "PBEsol": 0.24}, {"member": "Mo", "r²SCAN+rVV10": 0.5, "RPBE": 0.44, "PBEsol": 0.58}, {"member": "Nb", "note": "Its own record lists doubts.", "r²SCAN+rVV10": 0.56, "RPBE": 0.6, "PBEsol": 0.73}, {"member": "Ni", "r²SCAN+rVV10": 0.08, "RPBE": 0.04}, {"member": "Pd", "note": "Its own record lists doubts.", "r²SCAN+rVV10": 0.05, "RPBE": -0.01, "PBEsol": 0.08}, {"member": "Pt", "note": "Its own record lists doubts.", "r²SCAN+rVV10": -0.02, "RPBE": -0.09, "PBEsol": 0.03}, {"member": "Re", "note": "Its own record lists doubts.", "r²SCAN+rVV10": 0.2, "RPBE": 0.12, "PBEsol": 0.3}, {"member": "Rh", "r²SCAN+rVV10": -0.06, "RPBE": -0.09, "PBEsol": 0.0}, {"member": "Ru", "r²SCAN+rVV10": -0.13, "RPBE": -0.16, "PBEsol": -0.06}, {"member": "Sb", "r²SCAN+rVV10": 0.0, "RPBE": -0.02, "PBEsol": 0.05}, {"member": "Sn", "note": "Its own record lists doubts.", "r²SCAN+rVV10": 0.3, "RPBE": 0.24, "PBEsol": 0.33}, {"member": "Ti", "r²SCAN+rVV10": 0.29, "RPBE": 0.37, "PBEsol": 0.45}, {"member": "W", "r²SCAN+rVV10": 0.65, "RPBE": 0.55, "PBEsol": 0.71}, {"member": "Zn", "r²SCAN+rVV10": 0.1, "RPBE": 0.01, "PBEsol": 0.12}], "agreement": {"margin": 0.04, "RPBE against r²SCAN+rVV10": {"on_each_member's_sign": {"agree": 13, "disagree": 0, "too_close_to_tell": 11}, "on_each_pair's_order": {"agree": 222, "disagree": 2, "too_close_to_tell": 52}, "mean_difference": -0.0429, "mean_absolute_difference_as_percent_of_the_mean_size": 32.2, "mean_absolute_difference_in_changes_between_members_as_percent_of_their_mean_size": 22.0}, "PBEsol against r²SCAN+rVV10": {"on_each_member's_sign": {"agree": 14, "disagree": 0, "too_close_to_tell": 7}, "on_each_pair's_order": {"agree": 178, "disagree": 1, "too_close_to_tell": 31}, "mean_difference": 0.0648, "mean_absolute_difference_as_percent_of_the_mean_size": 34.8, "mean_absolute_difference_in_changes_between_members_as_percent_of_their_mean_size": 18.3}}}, {"quantity": "energy per atom over the bulk metal, in eV", "methods_and_checks": ["Slab DFT in our DFT code, on the lowest flat and heaped clusters that a search with learned potentials and DFT found. Each semilocal method relaxed those, and any hybrid's or VASP's values are single points. A positive binding is a gain. One that breaks or much stretches a bond of the slab counts as reacted, and is used only where no other was found, or where most clusters react. A cluster is heaped if an atom sits on top of others, or stands over 1.2 Å above one and clearly further from the slab, so an upright one counts. Any other is called flat, and can be tilted, puckered or even three-dimensional. Either may be a saddle. This method missed our own marks against measurements. In r²SCAN+rVV10, dimers' binding on metals had a median error of 47% (0.09 eV; always guessing the measured median gives 34%), too strong in 6 of 14, with the right sign in 10 of 11 changes over 0.1 eV. Lone atoms' binding, nearly all on metals, had a median error of 26% (0.53 eV; always guessing the measured median gives 15%), too strong in 21 of 26, with the right sign in 48 of 62 changes over 0.1 eV. Whether the flat cluster of six is the lower gave the observed wetting in 50 of 59 pairs, and wrongly said 'wets' in 9 and 'does not wet' in 0, while guessing that metals alone are wetted gets 50. No nitride, silica or passivated face was among these. The search can miss a form's lowest cluster, and the slab, its mesh or a sheet's cell can be too small. A search of twice the effort from another seed, on 25 random pairs whose surface mostly stays intact, ended over 0.1 eV lower for 8 of 129 structures and as much higher for 1 (by at most 1.2 eV, or 11% of that one's binding against free atoms). It found 6 forms that the first hadn't, and missed 3. With a denser mesh (and a metal one layer thicker) or a wider sheet, the binding per atom of 12 clusters of four against free atoms moved by at most 0.09 eV (2%). Heaped less flat moved by at most 0.11 eV (10% of its mean size), but for one case whose new search missed the lowest heap, by 2.0 eV."], "members": [{"member": "Ag", "r²SCAN+rVV10": -0.31, "RPBE": -0.54, "PBEsol": -0.32}, {"member": "Al", "r²SCAN+rVV10": -0.57, "RPBE": -0.47, "PBEsol": -0.46}, {"member": "Au", "r²SCAN+rVV10": -0.92, "RPBE": -1.13, "PBEsol": -0.87}, {"member": "Co", "r²SCAN+rVV10": 0.18, "RPBE": 0.02}, {"member": "Cu", "r²SCAN+rVV10": -0.06, "RPBE": -0.25, "PBEsol": -0.05}, {"member": "Fe", "r²SCAN+rVV10": 0.32, "RPBE": 0.16}, {"member": "Ir", "r²SCAN+rVV10": -0.72, "RPBE": -0.91, "PBEsol": -0.52}, {"member": "Mg", "note": "Its own record lists doubts.", "r²SCAN+rVV10": -0.51, "RPBE": -0.38, "PBEsol": -0.44}, {"member": "Mo", "r²SCAN+rVV10": 0.64, "RPBE": 0.52, "PBEsol": 0.71}, {"member": "Nb", "note": "Its own record lists doubts.", "r²SCAN+rVV10": 0.39, "RPBE": 0.34, "PBEsol": 0.47}, {"member": "Ni", "r²SCAN+rVV10": -0.19, "RPBE": -0.45}, {"member": "Pd", "note": "Its own record lists doubts.", "r²SCAN+rVV10": -1.08, "RPBE": -1.27, "PBEsol": -1.01}, {"member": "Pt", "note": "Its own record lists doubts.", "r²SCAN+rVV10": -1.44, "RPBE": -1.61, "PBEsol": -1.27}, {"member": "Re", "note": "Its own record lists doubts.", "r²SCAN+rVV10": 0.76, "RPBE": 0.61, "PBEsol": 0.87}, {"member": "Rh", "r²SCAN+rVV10": -0.91, "RPBE": -1.08, "PBEsol": -0.73}, {"member": "Ru", "r²SCAN+rVV10": -0.11, "RPBE": -0.27, "PBEsol": 0.09}, {"member": "Ti", "r²SCAN+rVV10": -0.03, "RPBE": 0.01, "PBEsol": 0.04}, {"member": "W", "r²SCAN+rVV10": 1.21, "RPBE": 1.02, "PBEsol": 1.2}, {"member": "Zn", "r²SCAN+rVV10": -0.38, "RPBE": -0.45, "PBEsol": -0.33}], "agreement": {"margin": 0.04, "RPBE against r²SCAN+rVV10": {"on_each_member's_sign": {"agree": 17, "disagree": 0, "too_close_to_tell": 2}, "on_each_pair's_order": {"agree": 159, "disagree": 5, "too_close_to_tell": 7}, "mean_difference": -0.126, "mean_absolute_difference_as_percent_of_the_mean_size": 27.4, "mean_absolute_difference_in_changes_between_members_as_percent_of_their_mean_size": 14.4}, "PBEsol against r²SCAN+rVV10": {"on_each_member's_sign": {"agree": 14, "disagree": 1, "too_close_to_tell": 1}, "on_each_pair's_order": {"agree": 114, "disagree": 2, "too_close_to_tell": 4}, "mean_difference": 0.0887, "mean_absolute_difference_as_percent_of_the_mean_size": 14.5, "mean_absolute_difference_in_changes_between_members_as_percent_of_their_mean_size": 9.4}}}]}